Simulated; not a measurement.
{"solid": "NiI2", "about": "A crystal that was tested as a rival to conductors in their atomic layer deposition. It may be unstable, or no solid at these temperatures. It was relaxed from a database's structure, with no shaking. No other forms were searched, so this needn't be the lowest or the usual one.", "method": "Plane-wave PAW DFT, with no Hubbard U or spin–orbit coupling. rev-vdW-DF2 made the structures, and the other functionals are single points on those. Each energy had a search for lower electronic states, and is extrapolated to no smearing. optB88-vdW is close kin to rev-vdW-DF2, so their agreement shows little, and RPBE has no dispersion, which leaves layered and molecular crystals strained or unbound. Every functional's thermal terms come from rev-vdW-DF2's harmonic phonons (by phonopy), at a fixed volume, with no electronic, magnetic or configurational entropy. Melting, sublimation and other changes of phase are ignored.", "lab_check": "This sort of solid hasn't been checked against measurements here.", "formation_in_eV_an_atom": {"from": "solid Ni and I₂ as an ideal gas at 1 bar", "static_energy": {"rev-vdW-DF2": -0.387, "r²SCAN+rVV10": -0.622, "optB88-vdW": -0.454, "RPBE": -0.12}, "agreement_on_that": "The methods agree on the sign, and range over 0.50 eV an atom, or 127% of their mean.", "enthalpy_at_298_K": {"rev-vdW-DF2": -0.375, "r²SCAN+rVV10": -0.61, "optB88-vdW": -0.442, "RPBE": -0.108}, "free_energy_at_200_°C": {"rev-vdW-DF2": -0.123, "r²SCAN+rVV10": -0.358, "optB88-vdW": -0.19, "RPBE": 0.144}, "free_energy_at_300_°C": {"rev-vdW-DF2": -0.072, "r²SCAN+rVV10": -0.307, "optB88-vdW": -0.139, "RPBE": 0.195}, "free_energy_at_400_°C": {"rev-vdW-DF2": -0.022, "r²SCAN+rVV10": -0.256, "optB88-vdW": -0.089, "RPBE": 0.245}}, "in_rev-vdW-DF2": {"space_group": "R-3m (166)", "volume_in_Å³_an_atom": 28.62, "shortest_distances_in_Å": {"I–Ni": 2.727}, "structure": {"cell": {"a_Å": 3.933, "b_Å": 3.933, "c_Å": 13.019, "alpha": 81.313, "beta": 81.313, "gamma": 60.0}, "fractional_positions": "Ni 0.0000 0.0000 0.0000; I 0.1274 0.1274 0.6178; I 0.3726 0.3726 0.8822; Ni 0.5000 0.5000 0.5000; I 0.6274 0.6274 0.1178; I 0.8726 0.8726 0.3822"}, "phonons": {"atoms_in_the_supercell": 42, "highest_in_cm⁻¹_with_no_LO–TO_splitting": 166, "zero_point_energy_in_eV_an_atom": 0.02, "entropy_at_298_K_in_J/K_a_mole_of_formula_units": 132.7}}, "Kohn–Sham_gap_in_eV_on_the_k-mesh,_which_can_miss_the_band_edges_or_a_crossing": {"rev-vdW-DF2": 0.29, "r²SCAN+rVV10": 1.23, "optB88-vdW": 0.34, "RPBE": 0.48}, "moments_in_μB": {"rev-vdW-DF2": {"largest_on_an_atom": 1.2, "net_a_formula_unit": 0.0}, "r²SCAN+rVV10": {"largest_on_an_atom": 1.39, "net_a_formula_unit": 0.0}, "optB88-vdW": {"largest_on_an_atom": 1.21, "net_a_formula_unit": 0.0}, "RPBE": {"largest_on_an_atom": 1.24, "net_a_formula_unit": 0.0}}, "doubts": ["Only collinear magnetic orders that fit this cell were searched. Without a U these functionals describe such a salt's open d shells poorly."], "run_times": ["rev-vdW-DF2 relaxation of a crystal, 2 runs (6 atoms): 8 to 14 s each on 16 vCPUs (AMD EPYC).", "rev-vdW-DF2 single point, with a search for lower electronic states, 2 runs (6 atoms): 23 to 38 s each on 16 vCPUs (AMD EPYC).", "r²SCAN+rVV10 single point, with a search for lower electronic states (6 atoms): 38 s on 16 vCPUs (AMD EPYC).", "optB88-vdW single point, with a search for lower electronic states (6 atoms): 20 s on 16 vCPUs (AMD EPYC).", "RPBE single point, with a search for lower electronic states (6 atoms): 16 s on 16 vCPUs (AMD EPYC).", "rev-vdW-DF2 forces for phonopy's finite displacements, in the DFT code (42 atoms): 160 s on 16 vCPUs (AMD EPYC)."]}